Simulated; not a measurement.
{"material": "amorphous Ge₂₉Si₉Te₄₇.₇Se₁₄.₃", "family": "chalcogenide glasses", "design": {"Ge": 29, "As": 0, "Sb": 0, "Si": 9, "Ga": 0, "chalcogens": {"Te": 77, "Se": 23}}, "nominal_atomic_percent": {"Ge": 29, "Si": 9, "Te": 47.74, "Se": 14.26}, "method": "One small cell of this glass, which a learned potential quenched from the melt. r²SCAN-D3 in the DFT code relaxed the atoms without spin, in a cell whose volume the potential had set, and HSE06 was run on the result. A gap lies between a cell's highest filled and lowest empty levels at Γ. The gap without tail states leaves about four orbitals per hundred atoms out of each band. The formation energy is from the elements' crystals, with no correction. The quench is many orders of magnitude faster than any real melt's, and the glass has no hydrogen or pores, so a deposited film may be denser or lighter. This composition may crystallise or unmix when it is really melted. In tests r²SCAN-D3 lowered the potential's resting cells by 20 to 75 meV/atom, so the potential's structures are approximate.", "check_against_measurements": "None of these values has been checked against measurements.", "atoms_in_the_cell": {"Ge": 23, "Se": 11, "Si": 7, "Te": 38}, "shows_crystalline_order": false, "formation_energy_ev_per_atom": -0.01, "r2scan_gap_ev": 0.214, "r2scan_gap_without_tail_states_ev": 1.036, "hse06_gap_ev": 0.321, "hse06_gap_without_tail_states_ev": 1.357, "relaxation": {"converged": true, "steps": 16, "energy_change_ev": -2.116, "largest_force_left_ev_per_angstrom": 0.061}, "structure_from_the_learned_potential": {"cubic_cell_side_angstrom": 13.784, "positions_angstrom": {"Ge": [[0.23, 1.144, 10.48], [11.578, 3.157, 12.782], [13.241, 9.705, 1.107], [13.289, 2.995, 7.204], [7.234, 2.725, 4.042], [4.052, 8.145, 11.276], [9.754, 0.192, 2.55], [4.617, 8.447, 5.343], [5.255, 0.328, 1.804], [2.009, 12.141, 4.083], [6.152, 1.444, 8.215], [6.683, 3.825, 0.284], [0.994, 11.601, 1.829], [11.359, 6.95, 3.205], [11.808, 12.855, 13.388], [9.58, 3.031, 7.439], [3.425, 7.073, 1.588], [1.701, 0.104, 12.414], [4.26, 9.605, 1.754], [11.66, 5.693, 1.129], [11.176, 5.591, 5.268], [10.905, 10.386, 2.063], [10.134, 9.855, 5.719]], "Se": [[13.6, 4.316, 12.099], [2.425, 0.749, 4.499], [4.394, 6.535, 9.41], [6.62, 9.63, 1.236], [6.137, 9.41, 11.32], [11.545, 3.294, 1.383], [6.677, 0.548, 13.518], [0.237, 12.707, 9.431], [9.571, 8.542, 2.928], [11.541, 3.599, 8.761], [9.033, 8.042, 12.811]], "Si": [[2.473, 0.612, 6.78], [0.549, 13.174, 7.247], [6.737, 8.269, 13.193], [9.593, 6.021, 13.71], [2.528, 7.548, 8.652], [5.015, 1.218, 12.102], [0.076, 5.699, 0.151]], "Te": [[12.872, 10.802, 12.305], [6.44, 8.684, 7.206], [7.721, 4.883, 7.666], [12.72, 8.329, 8.197], [7.283, 0.011, 3.762], [1.043, 7.931, 13.316], [3.09, 11.437, 0.276], [9.456, 10.338, 9.888], [11.082, 12.046, 4.103], [5.875, 2.874, 10.435], [2.303, 7.618, 6.153], [13.515, 8.336, 3.53], [8.633, 0.618, 8.101], [4.575, 13.193, 7.507], [3.916, 13.048, 10.967], [5.023, 3.058, 2.377], [13.602, 0.12, 1.236], [12.453, 0.713, 6.245], [0.689, 11.001, 6.033], [13.661, 4.846, 5.426], [9.428, 12.03, 0.531], [2.506, 9.786, 9.764], [11.05, 11.304, 7.898], [4.397, 10.875, 4.135], [10.143, 3.133, 4.844], [0.431, 6.241, 9.237], [8.127, 5.429, 1.898], [1.74, 4.822, 1.805], [5.165, 6.232, 13.357], [3.03, 2.221, 13.294], [5.745, 3.307, 6.342], [11.335, 0.823, 11.482], [7.379, 12.114, 9.825], [5.201, 6.571, 3.648], [7.608, 10.728, 5.822], [10.343, 7.06, 7.359], [9.416, 4.346, 11.85], [1.972, 2.685, 8.214]]}}, "structure_relaxed_by_dft": {"cubic_cell_side_angstrom": 13.784, "positions_angstrom": {"Ge": [[0.388, 1.194, 10.5], [11.81, 3.301, 12.845], [13.166, 9.745, 0.986], [13.323, 2.976, 6.947], [7.327, 2.803, 4.074], [3.61, 8.042, 11.142], [9.938, 0.092, 2.824], [4.563, 8.346, 5.454], [5.39, 0.289, 1.908], [1.82, 11.811, 4.028], [6.247, 1.476, 8.272], [6.452, 3.752, 0.277], [0.864, 11.631, 1.681], [11.336, 7.126, 3.213], [11.753, 12.906, 13.407], [9.695, 2.904, 7.372], [3.856, 6.995, 1.954], [1.877, 0.228, 12.349], [3.922, 9.554, 1.436], [11.685, 5.759, 1.185], [11.114, 5.88, 5.336], [10.922, 10.371, 2.047], [10.148, 9.752, 5.795]], "Se": [[0.212, 4.206, 12.492], [2.437, 0.357, 4.226], [4.369, 6.525, 9.222], [6.386, 9.478, 1.316], [5.725, 9.393, 11.445], [11.508, 3.34, 1.405], [6.823, 0.597, 13.616], [0.265, 12.765, 9.416], [9.498, 8.515, 2.576], [11.723, 3.558, 8.627], [8.739, 7.871, 12.629]], "Si": [[2.515, 0.575, 6.541], [0.589, 13.21, 7.221], [6.538, 8.238, 13.207], [9.584, 6.01, 13.707], [2.454, 7.374, 8.391], [5.103, 1.15, 12.186], [0.205, 5.842, 0.363]], "Te": [[12.448, 10.776, 12.259], [6.272, 9.019, 7.396], [8.02, 4.98, 7.81], [12.657, 8.219, 8.749], [7.422, 0.128, 3.959], [0.819, 8.067, 13.168], [2.729, 11.864, 13.642], [8.573, 10.158, 9.565], [11.125, 11.847, 4.267], [5.901, 2.861, 10.501], [2.282, 7.222, 5.901], [13.469, 8.499, 3.474], [8.652, 0.438, 8.326], [4.759, 13.374, 7.224], [3.982, 13.122, 10.892], [5.057, 3.004, 2.539], [13.303, 0.086, 1.489], [12.53, 0.698, 5.996], [0.709, 10.904, 6.212], [13.532, 4.973, 5.277], [9.4, 12.176, 0.709], [2.32, 9.684, 9.324], [10.828, 10.947, 8.168], [4.243, 10.644, 3.918], [10.179, 3.501, 4.773], [0.54, 6.013, 9.3], [8.162, 5.127, 1.805], [1.921, 5.155, 2.119], [4.999, 6.146, 13.446], [3.214, 2.277, 13.416], [6.014, 3.412, 6.482], [11.577, 0.994, 11.558], [7.894, 12.581, 10.616], [5.677, 6.618, 3.853], [7.604, 10.553, 5.516], [10.323, 7.037, 7.609], [9.859, 4.559, 11.682], [2.153, 2.898, 7.457]]}}, "run_times": ["a learned potential's quench at 0.5 K/ps in LAMMPS, 4 melts to a run, 4 runs (400 atoms): 4,224 to 4,235 s each on 4 vCPUs (AMD EPYC).", "a learned potential's quench of 6 small cells in LAMMPS (79 atoms): 141 s on 4 vCPUs (AMD EPYC).", "r²SCAN-D3 relaxation, 6 runs (78 to 80 atoms): 131 to 231 s each on 16 vCPUs (AMD EPYC, Intel Xeon).", "r²SCAN-D3 single point, 6 runs (78 to 80 atoms): 9 to 14 s each on 16 vCPUs (AMD EPYC, Intel Xeon).", "HSE06 single point, 6 runs (78 to 80 atoms): 26 to 69 s each on 16 vCPUs (AMD EPYC, Intel Xeon)."]}